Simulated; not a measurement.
{"series": "Reactions of Zr(N(CH3)2)4 in the gas: abstraction at C–H", "what_changes": "the other molecule", "about": "These values are gathered from the members' own records, and the series may have further members that aren't given here. A pair of members is compared in the methods that have both. The methods disagree on it if two put it in opposite orders, each by more than any stated margin, and it's otherwise too close to tell if one is within that margin. Signs are counted likewise. A percentage is null where the mean size is within the margin. Agreement between methods doesn't show that they're right.", "quantities": [{"quantity": "the reaction's enthalpy at 298 K, in kJ/mol", "methods_and_checks": ["Single points in def2-TZVPD in PySCF, on ωB97X-D3(BJ) structures (or in a few cases ωB97X-V's) that the learned potential OrbMol-v2 proposed, with harmonic thermal terms. Each is one reaction of free molecules in the gas, which was listed by rule, and the pair may react faster in another way. Against measurements on small molecules, ωB97M-V missed three of our five marks. Its reaction enthalpies are off by 7 kJ/mol on average (8%) in 27 cases with no transition metal, which passed, and by 20 (24%) in 14 with one, which missed. Its 16 rates of abstraction are off threefold on average, which passed. Its 12 other rates are off twentyfold, and their changes between like cases by 106%, which missed. The worst are its only two of transition metals: Ti(NMe2)4 with NH3 is ten million times too slow, for no known reason, and Fe(CO)4 with H2, which changes spin, 20,000 times too fast. Its 20 activation energies are off by 7 kJ/mol (42%), which missed. In that order CCSD(T), which lacks that Ti case, is off by 6%, 16%, elevenfold, eightfold and 21%. Four more cases have no calculated rate. Nearly all the rates are of silanes and germanes, and none is of Mo, W, Ru, Rh or Ir, nor of an exchange between centres, a silylation, an addition to an oxo or a transfer of O."], "members": [{"member": "Zr(N(CH3)2)4 + CH3 → Zr(CH3NCH2)(N(CH3)2)3 + CH4", "ωB97M-V": -73.8, "PW6B95-D3(BJ)": -82.5, "PBE0-D3(BJ)": -71.7, "r²SCAN-D4": -68.4}, {"member": "Zr(N(CH3)2)4 + H → Zr(CH3NCH2)(N(CH3)2)3 + H2", "ωB97M-V": -66.2, "PW6B95-D3(BJ)": -74.3, "PBE0-D3(BJ)": -60.6, "r²SCAN-D4": -77.2}, {"member": "Zr(N(CH3)2)4 + OH → Zr(CH3NCH2)(N(CH3)2)3 + H2O", "ωB97M-V": -124.7, "PW6B95-D3(BJ)": -129.7, "PBE0-D3(BJ)": -123.4, "r²SCAN-D4": -126.8}], "agreement": {"margin": 4.0, "all methods": {"on_each_member's_sign": {"agree": 3, "disagree": 0}, "on_each_pair's_order": {"agree": 2, "disagree": 1}}, "PW6B95-D3(BJ) against ωB97M-V": {"on_each_member's_sign": {"agree": 3, "disagree": 0}, "on_each_pair's_order": {"agree": 3, "disagree": 0}, "mean_difference": -7.27, "mean_absolute_difference_as_percent_of_the_mean_size": 8.2, "mean_absolute_difference_in_changes_between_members_as_percent_of_their_mean_size": 6.3}, "PBE0-D3(BJ) against ωB97M-V": {"on_each_member's_sign": {"agree": 3, "disagree": 0}, "on_each_pair's_order": {"agree": 3, "disagree": 0}, "mean_difference": 3.0, "mean_absolute_difference_as_percent_of_the_mean_size": 3.4, "mean_absolute_difference_in_changes_between_members_as_percent_of_their_mean_size": 7.4}, "r²SCAN-D4 against ωB97M-V": {"on_each_member's_sign": {"agree": 3, "disagree": 0}, "on_each_pair's_order": {"agree": 2, "disagree": 1}, "mean_difference": -2.57, "mean_absolute_difference_as_percent_of_the_mean_size": 7.0, "mean_absolute_difference_in_changes_between_members_as_percent_of_their_mean_size": 28.0}}}, {"quantity": "the enthalpy of the fastest path's highest saddle over the free reactants at 298 K, in kJ/mol", "methods_and_checks": ["Single points in def2-TZVPD in PySCF, on ωB97X-D3(BJ) structures (or in a few cases ωB97X-V's) that the learned potential OrbMol-v2 proposed, with harmonic thermal terms. Each is one reaction of free molecules in the gas, which was listed by rule, and the pair may react faster in another way. Against measurements on small molecules, ωB97M-V missed three of our five marks. Its reaction enthalpies are off by 7 kJ/mol on average (8%) in 27 cases with no transition metal, which passed, and by 20 (24%) in 14 with one, which missed. Its 16 rates of abstraction are off threefold on average, which passed. Its 12 other rates are off twentyfold, and their changes between like cases by 106%, which missed. The worst are its only two of transition metals: Ti(NMe2)4 with NH3 is ten million times too slow, for no known reason, and Fe(CO)4 with H2, which changes spin, 20,000 times too fast. Its 20 activation energies are off by 7 kJ/mol (42%), which missed. In that order CCSD(T), which lacks that Ti case, is off by 6%, 16%, elevenfold, eightfold and 21%. Four more cases have no calculated rate. Nearly all the rates are of silanes and germanes, and none is of Mo, W, Ru, Rh or Ir, nor of an exchange between centres, a silylation, an addition to an oxo or a transfer of O."], "members": [{"member": "Zr(N(CH3)2)4 + CH3 → Zr(CH3NCH2)(N(CH3)2)3 + CH4", "ωB97M-V": 32.5, "PW6B95-D3(BJ)": 19.6, "PBE0-D3(BJ)": 15.1, "r²SCAN-D4": 13.8}, {"member": "Zr(N(CH3)2)4 + H → Zr(CH3NCH2)(N(CH3)2)3 + H2", "ωB97M-V": 10.1, "PW6B95-D3(BJ)": -1.5, "PBE0-D3(BJ)": -5.2, "r²SCAN-D4": -21.9}], "agreement": {"margin": 4.0, "all methods": {"on_each_member's_sign": {"agree": 1, "disagree": 1}, "on_each_pair's_order": {"agree": 1, "disagree": 0}}, "PW6B95-D3(BJ) against ωB97M-V": {"on_each_member's_sign": {"agree": 1, "disagree": 0, "too_close_to_tell": 1}, "on_each_pair's_order": {"agree": 1, "disagree": 0}, "mean_difference": -12.2, "mean_absolute_difference_as_percent_of_the_mean_size": 57.5, "mean_absolute_difference_in_changes_between_members_as_percent_of_their_mean_size": 5.8}, "PBE0-D3(BJ) against ωB97M-V": {"on_each_member's_sign": {"agree": 1, "disagree": 1}, "on_each_pair's_order": {"agree": 1, "disagree": 0}, "mean_difference": -16.4, "mean_absolute_difference_as_percent_of_the_mean_size": 76.8, "mean_absolute_difference_in_changes_between_members_as_percent_of_their_mean_size": 9.4}, "r²SCAN-D4 against ωB97M-V": {"on_each_member's_sign": {"agree": 1, "disagree": 1}, "on_each_pair's_order": {"agree": 1, "disagree": 0}, "mean_difference": -25.4, "mean_absolute_difference_as_percent_of_the_mean_size": 119.0, "mean_absolute_difference_in_changes_between_members_as_percent_of_their_mean_size": 59.4}}}]}